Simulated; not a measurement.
{"film": "amorphous In–Mg–Zn oxide (In:Mg:Zn = 3:1:2)", "defect": "an oxygen vacancy", "series": "Oxygen vacancies in amorphous In–Mg–Zn oxide (In:Mg:Zn = 3:1:2), from site to site", "method": "Plane-wave PAW DFT in our DFT code, at the one k-point (¼, ¼, ¼) and at the film's own fixed lattice. r²SCAN found the structures, with the middle of a smooth cutoff at 330 eV in the searches and then at 540 eV. HSE06, DD-PBE0 and HISS are single points at those structures, at 510 eV. DD-PBE0 has 1/ε∞ = 0.265 of exact exchange, by the film's calculated ε∞, and HISS is a double range-separated hybrid. An even number of electrons was relaxed without spin, and then tested for a lower magnetic state in r²SCAN, but in the hybrids only at saddles with a narrow gap. \"HSE06, relaxed\" is no single point, but has each structure converged again in HSE06. At each charge DFT relaxed starting structures about the site, and for a full shell that stayed there a learned potential proposed more. The lowest form at the site was taken, which needn't be the lowest in the cell. Where hops were searched, it then settled, step by step, into any lower minimum that it reaches with its electrons kept, either over less than 0.2 eV or, if that minimum is no hop away, by a way no higher than its lowest hop. Values are for the settled form unless they say otherwise. A vacancy lies at that O site of the perfect film which is left over when all O are matched to those by the least movement, so it can move while trapped electrons stay on some of the same metals. An ionised one often settles at another site, and its main level then includes that move. Annealing, which wasn't done, would let an ionised one find lower sites and the glass close up further about it, and so raise its levels. Where no other start held two electrons, some moved metals or an O by 1 to 3 Å to make room for them, and how fast such a form arises is unknown. A hop moves an O or H by over 1.5 Å to another site, or changes what an H is bonded to. It keeps any trapped electrons at every minimum and saddle on its way, and in r²SCAN has a barrier back of at least 0.15 eV. Its barrier is r²SCAN's highest saddle over the start, with no zero-point energy or correction for images. Where it has several, those within 0.1 eV of that one were tested too, and some lower ones, as where its prefactor is large. Its rate adds the waiting time over any of them that lengthens the wait by a quarter or more in some method. An untested one may still be the slowest. A rate is along that one way, and counts no time in any minimum but the start. A hop's end may fall further. A single hop may be undone, so these aren't the activation energies of diffusion. Climbing-image nudged elastic bands (NEBs) ran towards the likeliest neighbouring minima. A saddle was sought at each hump, and any that converged was relaxed down both sides, until saddles, or NEBs with no hump, joined the two ends, or a few rounds had run. The lowest hops found are given, with each sort of end in turn. Rates are from harmonic transition-state theory with quantum modes and no thermal expansion, times Skodje and Truhlar's tunnelling factor for a parabolic barrier. A prefactor is one saddle's rate divided by exp(−barrier/kT), so it includes the zero-point energy, which the barrier leaves out. Every method's rate has r²SCAN's prefactor, in which any other mode within 15 cm⁻¹ of zero counts as 15. The modes are the whole cell's, at the lower cutoff. Structures and charges are r²SCAN's. A metal counts as bonded to O and to H within 2.65 and 2.45 Å for In, 2.65 and 2.45 Å for Mg and 2.5 and 2.25 Å for Zn. A bond to O is broken or made if it passes that by 0.15 Å on both sides. Coordinates are in Å from the O, the vacant site, the H or the middle of two H.", "film's_making": "The film is modelled by 6 cubic and periodic cells of 162 atoms, with no surface and no hydrogen of their own. They're fully oxidised (In at +3, Mg at +2, Zn at +2), so no cation dopes them, and they have no carriers. A learned potential cooled each from a melt, at 30 K/ps from 1,900 to 700 K, at no pressure. Its cations began mixed at random, and cells so small can't show whether they would separate. 1 more of this film's cells was dropped for beginning to crystallise. r²SCAN relaxed the cells to zero pressure, though a cube keeps a shear stress, mostly of 1 to 2 GPa, and aged them: it put a vacancy (neutral, and +2) or a proton at each O, or a hydride beside each metal atom, relaxed, undid that and relaxed again, and kept forms that were over 0.04 eV lower with no O–O or metal–metal bond. A wider search can still find lower ones. A sputtered or ALD film isn't made so, and its structure may differ.", "known_errors": "A random sample of defects was repeated, across some tens of amorphous oxides of In or Sn with various other cations. At the same structures, 55 r²SCAN barriers differed in VASP by 0.04 eV (root mean square; 5% of their mean). Against the RPA at the same structures, 227 barriers differed by 14% of their mean in r²SCAN, 8% in HSE06, 7% in DD-PBE0 and 18% in HISS (root mean squares). On average r²SCAN's were 7% lower, and HISS's 7% higher. The following tests are of the same methods in amorphous In–Ga–Zn oxides, and not in this film. At 34 sites r²SCAN's search was repeated with twice the effort and another seed. Of their 50 lowest barriers, 37 stayed within 0.05 eV. The rest moved by a median of 24%, and three several-fold, mostly as the defect began in another form. At the full cutoff and with opposite finite differences, 12 hops' r²SCAN prefactors moved by 0.08 of a decade (root mean square; 20%), but the harmonic approximation itself wasn't tested. Converged again in cells eight times as large, in r²SCAN at the lower cutoff, 61 barriers moved by 0.10 eV (root mean square; 12% of their mean), and most where the defect rearranges the film widely. Nine more had saddles whose filled level lay over r²SCAN's conduction edge or within 0.3 eV of it, and at least four of those ionised. Even with their electrons kept at the defect, the nine fell by 25% on average (17% in HSE06 at those structures), and two by over 75%. ", "lab_check": "Nothing that this method gives for defects in this film has been checked against measurements. Against six measured amorphous oxides with Sn or Mg, HSE06's gaps were on average 31% too narrow, and HISS's and DD-PBE0's 12 and 15% off (root mean squares). What follows is of the same method in oxides of In, Ga and Zn alone. We found no measured barrier or rate that is known to be this defect's, so these values are unchecked. Models of films' anneals and transistors' drift that were built on like calculations have missed their tests against measurements.", "cell": {"atoms": "In36 Mg12 Zn24 O90", "side_Å": 12.78, "film's_density_g/cm³": 5.93}, "site": "cell 5, site 95 (In2MgZn), an O that was chosen at random, apart from its cell's others", "charges": [{"charge": "+2", "start": {"vacant_O_site_in_the_perfect_film": {"its_metals_(and_how_many_O_each_has)": "Zn at 2.06 Å (4 O), In at 2.07 Å (4 O), Mg at 2.09 Å (4 O), In at 2.24 Å (6 O)", "Bader_charge_e": -1.35, "electron's_potential_energy_over_the_mean_at_O_eV": -0.1}}, "search": "12 relaxations at neighbouring places, 31 NEBs and 33 saddles", "hops": [{"hop": "the vacancy moves", "saddles_on_the_way": 2, "film's_change": {"furthest_move": "O by 1.90 Å", "move_over_0.5_Å": "5 O, 1 In and 2 Zn", "bonds_broken": "1 In–O, 1 Mg–O and 3 Zn–O", "bonds_made": "3 In–O and 1 Zn–O"}, "saddle": {"its_unstable_mode_moves_most": "O", "moving_O's_metals": "Zn at 1.89 Å (4 O), In at 2.06 Å (6 O), In at 2.25 Å (5 O)", "atoms_within_3.5_Å_of_the_moving_O_xyz": "O 0.00 0.00 0.00; Zn 1.79 0.10 0.59; In -0.90 -0.82 -1.67; In -1.46 1.57 0.70; O -1.98 1.10 -1.31; O 1.60 -0.66 2.34; O -0.13 1.73 2.34; Zn 0.82 -2.34 1.57; O -2.10 -2.21 -0.59; In -0.37 -0.15 3.10; O -2.36 0.18 2.05; O 2.64 1.69 -0.13; O 2.94 -1.24 -0.48; In 1.44 2.43 -1.75; O -0.94 -2.13 2.43; O 0.18 -2.76 -2.13", "imaginary_wavenumber_cm⁻¹": 80}, "end": {"metals_about_the_emptied_site": "InMgZn2"}, "end_over_the_start_eV": {"r²SCAN": 0.23, "HSE06": 0.31, "DD-PBE0": 0.31, "HISS": 0.33, "HSE06, relaxed": 0.3}, "barrier_eV": {"r²SCAN": 0.6, "HSE06": 0.64, "DD-PBE0": 0.64, "HISS": 0.64, "HSE06, relaxed": 0.64}, "barrier's_range_across_methods": {"eV": 0.05, "percent_of_their_mean": 7}, "zero-point_change_eV": 0.02, "rates": {"100 °C": {"prefactor_THz": 3.7, "log10_of_the_rate_per_second": {"r²SCAN": 4.5, "HSE06": 3.9, "DD-PBE0": 3.9, "HISS": 3.9, "HSE06, relaxed": 4.0}, "range_in_decades": 0.6}, "250 °C": {"prefactor_THz": 4.3, "log10_of_the_rate_per_second": {"r²SCAN": 6.9, "HSE06": 6.5, "DD-PBE0": 6.5, "HISS": 6.4, "HSE06, relaxed": 6.5}, "range_in_decades": 0.4}, "400 °C": {"prefactor_THz": 4.6, "log10_of_the_rate_per_second": {"r²SCAN": 8.2, "HSE06": 7.9, "DD-PBE0": 7.9, "HISS": 7.9, "HSE06, relaxed": 7.9}, "range_in_decades": 0.3}}}, {"hop": "the vacancy moves", "saddles_on_the_way": 3, "at_the_highest": "a rearrangement on the way", "film's_change": {"furthest_move": "O by 2.32 Å", "move_over_0.5_Å": "4 O, 1 In, 1 Zn and 1 Mg", "bonds_broken": "5 In–O, 1 Mg–O and 1 Zn–O", "bonds_made": "2 In–O, 1 Mg–O and 1 Zn–O"}, "saddle": {"its_unstable_mode_moves_most": "O", "moving_O's_metals": "In at 2.05 Å (4 O), In at 2.10 Å (5 O), In at 2.21 Å (5 O)", "atoms_within_3.5_Å_of_the_moving_O_xyz": "O 0.00 0.00 0.00; In 1.48 -1.15 0.84; In -0.18 1.01 -1.83; In -2.02 0.21 0.87; O -2.29 0.52 -1.30; O -1.40 -1.76 1.58; In -1.12 -2.43 -0.99; O 0.79 -2.87 -0.16; O 2.02 1.28 -2.03; O 3.27 -0.99 -0.13; O -0.70 3.05 1.39", "imaginary_wavenumber_cm⁻¹": 81}, "end": {"metals_about_the_emptied_site": "In3"}, "end_over_the_start_eV": {"r²SCAN": 0.11, "HSE06": 0.07, "DD-PBE0": 0.06, "HISS": 0.05, "HSE06, relaxed": 0.05}, "barrier_eV": {"r²SCAN": 0.65, "HSE06": 0.74, "DD-PBE0": 0.75, "HISS": 0.83, "HSE06, relaxed": 0.75}, "barrier's_range_across_methods": {"eV": 0.19, "percent_of_their_mean": 25}, "zero-point_change_eV": -0.05, "other_saddles_that_slow_it": [{"over_r²SCAN's_highest_eV": {"r²SCAN": -0.06, "HSE06": -0.01, "DD-PBE0": 0.0, "HISS": 0.07}, "imaginary_wavenumber_cm⁻¹": 34, "zero-point_change_eV": -0.06, "prefactor_THz": {"100 °C": 140.0, "250 °C": 120.0, "400 °C": 110.0}}], "rates": {"100 °C": {"prefactor_THz": 820.0, "log10_of_the_rate_per_second": {"r²SCAN": 5.9, "HSE06": 4.1, "DD-PBE0": 3.9, "HISS": 2.0, "HSE06, relaxed": 4.1}, "range_in_decades": 3.9}, "250 °C": {"prefactor_THz": 740.0, "log10_of_the_rate_per_second": {"r²SCAN": 8.2, "HSE06": 6.9, "DD-PBE0": 6.8, "HISS": 5.4, "HSE06, relaxed": 6.9}, "range_in_decades": 2.8}, "400 °C": {"prefactor_THz": 720.0, "log10_of_the_rate_per_second": {"r²SCAN": 9.5, "HSE06": 8.5, "DD-PBE0": 8.3, "HISS": 7.3, "HSE06, relaxed": 8.4}, "range_in_decades": 2.2}}, "notes": ["Its rates count the other saddle given too, while the barrier and the prefactor beside them are those of r²SCAN's highest alone. A height over it is from single points at both saddles, as the search left them, with spin tested only at a narrow gap. Relaxed HSE06 takes HSE06's."]}, {"hop": "the vacancy moves", "saddles_on_the_way": 2, "film's_change": {"furthest_move": "O by 1.81 Å", "move_over_0.5_Å": "8 O, 2 In and 1 Zn", "bonds_broken": "4 In–O, 1 Mg–O and 3 Zn–O", "bonds_made": "4 In–O, 1 Mg–O and 1 Zn–O"}, "saddle": {"its_unstable_mode_moves_most": "O", "moving_O's_metals": "Zn at 1.93 Å (4 O), In at 2.12 Å (5 O), Mg at 2.30 Å (5 O)", "atoms_within_3.5_Å_of_the_moving_O_xyz": "O 0.00 0.00 0.00; Zn 0.44 -1.88 0.09; In -0.07 0.47 -2.07; Mg -0.45 1.10 1.97; Zn 2.34 0.31 1.10; In -2.85 -0.26 0.46; O -1.88 -0.17 2.49; O 1.44 1.50 2.36; O 0.18 -2.50 1.92; O -1.46 2.16 -2.00; O -1.45 2.62 1.36; O 2.81 1.82 0.07; O -0.69 -3.18 -0.78; O 1.21 -1.05 -2.98; O -2.95 -0.97 -1.56", "imaginary_wavenumber_cm⁻¹": 115}, "end": {"metals_about_the_emptied_site": "In2Zn2"}, "end_over_the_start_eV": {"r²SCAN": 0.72, "HSE06": 0.74, "DD-PBE0": 0.74, "HISS": 0.67, "HSE06, relaxed": 0.72}, "barrier_eV": {"r²SCAN": 0.9, "HSE06": 0.92, "DD-PBE0": 0.92, "HISS": 0.88, "HSE06, relaxed": 0.91}, "barrier's_range_across_methods": {"eV": 0.04, "percent_of_their_mean": 4}, "zero-point_change_eV": 0.01, "rates": {"100 °C": {"prefactor_THz": 20.0, "log10_of_the_rate_per_second": {"r²SCAN": 1.1, "HSE06": 0.9, "DD-PBE0": 0.9, "HISS": 1.4, "HSE06, relaxed": 1.0}, "range_in_decades": 0.5}, "250 °C": {"prefactor_THz": 24.0, "log10_of_the_rate_per_second": {"r²SCAN": 4.7, "HSE06": 4.5, "DD-PBE0": 4.5, "HISS": 4.8, "HSE06, relaxed": 4.6}, "range_in_decades": 0.4}, "400 °C": {"prefactor_THz": 25.0, "log10_of_the_rate_per_second": {"r²SCAN": 6.6, "HSE06": 6.5, "DD-PBE0": 6.5, "HISS": 6.8, "HSE06, relaxed": 6.6}, "range_in_decades": 0.3}}}]}, {"charge": "0", "start": {"vacant_O_site_in_the_perfect_film": {"its_metals_(and_how_many_O_each_has)": "Zn at 2.06 Å (4 O), In at 2.07 Å (4 O), Mg at 2.09 Å (4 O), In at 2.24 Å (6 O)", "Bader_charge_e": -1.35, "electron's_potential_energy_over_the_mean_at_O_eV": -0.1}, "trapped_electrons": {"of_the_highest_filled_level": "In with 3 O has 20% (and gains 0.71 e), Zn with 3 O has 16% (and gains 0.39 e)", "closest_of_those_metals": "In–Zn at 2.68 Å, against 3.54 in the perfect film"}}, "search": "13 relaxations at neighbouring places, 15 NEBs and 18 saddles", "ionising": "It can give electrons to the conduction band. In r²SCAN the lowest such way found has its top 0.29 eV over the start. That is only an upper bound, and has no rate, since the band lies well over its true edge at this k-point.", "hops": "None with a converged saddle and its electrons trapped all the way was found within about 3.5 eV, which doesn't show that there is none.", "notes": ["The search went on past any minimum in which its electrons stayed on the same two metals, or in the same lone pair of a Sn, Sb or Ge, and counted that as its own site."]}], "note_on_the_runs": "A run of rough relaxations has up to four, with the time of all and the steps of the longest.", "run_times": ["rough r²SCAN relaxations of a search, in our DFT code, 7 runs (161 atoms): 182 to 1,493 s each on 4 vCPUs (AMD EPYC, Intel Xeon).", "rough r²SCAN bands, with their saddles and descents, in our DFT code, 46 runs (161 atoms): 213 to 4,919 s each on 4 vCPUs (AMD EPYC, Intel Xeon).", "r²SCAN saddle search and single point, in our DFT code, 4 runs (161 atoms): 220 to 338 s each on 8 vCPUs (AMD EPYC).", "single points in HSE06, DD-PBE0, HISS, with the search for lower states, in our DFT code, 6 runs (161 atoms): 40 to 57 s each on one H100.", "HSE06 saddle search and single point, in our DFT code, 3 runs (161 atoms): 30 to 35 s each on one H100.", "r²SCAN relaxation and single point, in our DFT code, 3 runs (161 atoms): 123 to 222 s each on 8 vCPUs (AMD EPYC).", "HSE06 relaxation and single point, in our DFT code, 3 runs (161 atoms): 22 to 29 s each on one H100.", "the whole cell's rough r²SCAN force constants, by finite differences, in our DFT code, 4 runs (161 atoms): 169 to 236 s each on one H100.", "the whole cell's rough r²SCAN force constants, by finite differences, in our DFT code (161 atoms): 2,803 s on 16 vCPUs (AMD EPYC).", "single points in r²SCAN, HSE06, DD-PBE0, HISS, with the search for lower states, in our DFT code, 2 runs (161 atoms): 42 to 50 s each on one H100."]}